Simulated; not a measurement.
{"material": "Fd-3m TiW(110) [bcc (110)] on F-43m CdTe(110)", "family": "metals on semiconductors and insulators", "design": {"substrate": "CdTe", "film": "TiW", "fit": 1}, "method": "One abrupt interface between two stoichiometric slabs in vacuum, at 0 K, with the film strained to the substrate. Indices are on the axes of each space group's standard setting. Each crystal was relaxed beforehand in r²SCAN+rVV10 in VASP. The learned potential PET-MAD ranked its faces and endings, and with D3 chose the arrangement, and but for magnetic metals and some other magnets set the film's thinning and inner displacements and each slab's far face, which DFT holds as they are. r²SCAN+rVV10 in our DFT code (PAW, 480 eV, dipole correction) relaxed up to 6 Å on each side of the interface, and the same atoms of each slab alone, for up to three pairs of endings. The values are those of the pair with the highest work of separation less the cost of its two cuts, which is the potential's less what the bare slabs gain in DFT. Band edges are those of the unstrained bulk crystals in HSE06, plus any spin–orbit shift from r²SCAN in VASP, lined up by the atoms' potentials in each slab's middle, and followed to the interface along any field there.", "check_against_measurements": {"summary": "The barriers were compared with published measurements on 249 pairs, whatever face was measured and with a pair's two barriers related by its measured gap, and were 0.45 eV off for electrons and 0.53 for holes (root mean square), with the largest misses on wide gaps. Their differences between two substrates under one metal beat predicting none, though for electrons only narrowly without the gaps of over 5 eV, but those between two metals on one substrate didn't: they were 0.44 eV off against 0.38, though 70% of those measured at 0.2 eV or more had the right sign. The works were compared with those of 62 pairs, mostly from liquid drops on ceramics or glass and then raised by 28% (the median by which the solid metals' calculated surface energies exceed their liquids' measured surface tensions), and were 0.76 J/m² too high on average, most of all on nitrides, SiC and diamond, and their differences were worse than predicting none (1.04 against 0.54 J/m²). The dipole is unchecked. Where two metals' barriers were calculated to differ by 0.65 eV or more, the measured difference was typically a third of that, so a ranking of metals is the calculation's, and may not hold in real contacts. The 25 electron barriers that were calculated at 0.6 eV or less, with 1.5 eV or more for holes, were 0.5 eV too low on average. About a fifth of the library was added after this comparison: most of its magnets, ordered alloys and semimetals, every crystal of over 24 atoms, and those with Pr, Nd or a noble gas. Eleven electron barriers with those metals, seven of them Cr's, were then 0.77 eV off, or 0.43 without Cr on BN, which was 2.2 eV too low. Three more were stopped unfinished.", "properties": {"electron barrier": {"bar": "missed, with an error in a change of substrate of 0.63 eV, against a bar of 0.40 and 1.31 for predicting no change", "least_change_taken_as_resolved": "0.65 eV"}, "hole barrier": {"bar": "missed, with an error in a change of substrate of 0.80 eV, against a bar of 0.40 and 1.71 for predicting no change", "least_change_taken_as_resolved": "0.8 eV"}}, "failed": {"a barrier's change between two metals on one substrate": "an error of 0.44 eV, against a bar of 0.40 and 0.38 for predicting no change", "work of separation": "an error in a change of 1.04 J/m², against a bar of 0.45 and 0.54 for predicting no change"}}, "known_limit": "Against measurements of liquid metals on crystals with a gap, this method's works of separation did worse than predicting no change. They are those of ideal, clean faces, and can be many times the measured ones, above all on diamond, SiC and nitrides. Our DFT code often warns that a k-mesh, which is shifted off Γ, lacks the crystal's symmetry. For 107 bulk crystals with that warning, the HSE06 gaps were within 0.1 eV of VASP's. Its effect on the slabs is untested.", "warnings": ["TiW is a small ordered cell, which stands for a crystal whose mixed atoms are usually disordered.", "Nothing tests how far the two crystals would react in time, or whether this interface could be grown. Other faces, endings or oxygen contents can give very different values."], "caution": "Some of these results are doubtful; see the notes after them.", "substrate": {"formula": "CdTe", "space_group": "F-43m", "lattice_lengths_A": [6.527, 6.527, 6.527], "face": "(110)", "cells_in_the_ending": 1, "outer_planes_before_relaxing": "CdTe, CdTe at 2.3 Å", "on_the_relaxed_bare_face": "each element's outermost atom lies at a depth of 0.0 Å for Te and 0.8 Å for Cd", "hse06_gap_eV": 1.29, "r2scan_rvv10_gap_without_spin_orbit_coupling_eV": 1.17, "spin_orbit_coupling_included": true, "bare_ionisation_energy_eV": 5.45, "bare_electron_affinity_eV": 4.16}, "film": {"formula": "TiW", "space_group": "Fd-3m", "lattice_lengths_A": [6.341, 6.341, 6.341], "face": "(110)", "cells_in_the_ending": 1, "outer_planes_before_relaxing": "Ti₂W₂, Ti₂W₂ at 2.2 Å", "on_the_relaxed_bare_face": "each element's outermost atom lies at a depth of 0.0 Å for Ti and 0.2 Å for W", "note": "The lattice lengths are the unstrained crystal's, and the bare levels the strained film's.", "bare_work_function_eV": 4.61}, "fit": "1 cell of TiW(110) on 1 of CdTe(110), with [1-10] along [1-10], in 30.1 Å² and 44 atoms; the film is strained by +2.9% and +2.9% in the plane and −3.3% along its normal", "values": {"electron_barrier_eV": -0.26, "hole_barrier_eV": 1.55, "work_of_separation_J_per_m2": 2.02, "shortest_distance_across_A": 2.75, "interface_dipole_eV": 0.71}, "standard_errors": {"electron_barrier_eV": 0.26, "hole_barrier_eV": 0.26, "interface_dipole_eV": 0.26}, "definitions": {"electron_barrier_eV": "The substrate's conduction edge less the Fermi level.", "hole_barrier_eV": "The Fermi level less the substrate's valence edge.", "work_of_separation_J_per_m2": "The energy to part the interface into two relaxed slabs, with the film still strained.", "shortest_distance_across_A": "The shortest distance between an atom of the substrate and one of the film.", "interface_dipole_eV": "How far joining raises the film's levels against the substrate's, from where a common vacuum level puts them.", "standard_errors": "Rough allowances for tied endings, a field in a slab, charge in r²SCAN's bands or a semimetal's gap on the k-mesh. They aren't statistical, and leave out the method's own error."}, "search": ["the learned potential PET-MAD, with D3's dispersion, relaxed 32 placings, and has a work of separation of 2.09 J/m² for this one", "CdTe ends, before relaxing and in one cell of its face, in CdTe, CdTe at 2.3 Å", "TiW ends, before relaxing and in one cell of its face, in Ti₂W₂, Ti₂W₂ at 2.2 Å", "TiW's indices are on its ordered cell's axes, and its (110) is the (110) face of its parent bcc"], "other_endings": [], "bonding": "shortest distance across 2.75 Å (Ti–Te, the film's atom first); contacts within 1.17 times their covalent radii and 0.7 Å of both atoms' shortest: Ti–Te 10.0 per nm² at 2.75–3.11 Å, W–Cd 6.6 per nm² at 2.80–2.89 Å, W–Te 3.3 per nm² at 2.81 Å, Ti–Cd 3.3 per nm² at 2.99 Å", "structure": {"cell_A": [[4.615, 0.0, 0.0], [0.0, 6.527, 0.0], [0.0, 0.0, 48.0]], "symbols": "Cd Te Cd Te Cd Te Cd Te Cd Te Cd Te Cd Te Cd Te Cd Te Cd Te Ti Ti W W Ti Ti W W Ti Ti W W Ti Ti W W Ti Ti W W Ti Ti W W", "substrate_atoms": 20, "positions_from_the_learned_potential_A": [[2.3, 3.73, 7.66], [4.61, 5.04, 6.85], [4.61, 6.46, 9.27], [2.3, 1.58, 9.4], [2.31, 3.26, 11.66], [0.0, 4.9, 11.66], [0.0, 6.53, 13.97], [2.31, 1.63, 13.97], [2.31, 3.26, 16.28], [0.0, 4.9, 16.28], [0.0, 0.0, 18.59], [2.31, 1.63, 18.59], [2.31, 3.26, 20.89], [0.0, 4.9, 20.89], [0.0, 0.0, 23.2], [2.31, 1.63, 23.2], [2.42, 3.31, 25.4], [0.1, 4.96, 25.54], [3.59, 5.61, 28.02], [2.67, 2.19, 28.13], [2.81, 5.42, 41.15], [0.5, 0.59, 41.15], [0.5, 3.8, 40.99], [2.8, 2.2, 41.0], [0.5, 2.2, 38.95], [2.8, 3.8, 38.96], [2.8, 0.56, 39.0], [0.5, 5.45, 39.0], [2.8, 5.45, 36.79], [0.49, 0.55, 36.79], [0.5, 3.83, 36.79], [2.8, 2.18, 36.79], [0.5, 2.19, 34.6], [2.8, 3.8, 34.62], [2.8, 0.58, 34.63], [0.5, 5.44, 34.63], [2.82, 5.44, 32.51], [0.49, 0.57, 32.44], [0.5, 3.81, 32.41], [2.8, 2.19, 32.42], [0.49, 2.17, 30.12], [2.8, 3.9, 30.28], [2.79, 0.51, 30.35], [0.55, 5.5, 30.45]], "relaxed_positions_A": [[2.3, 3.73, 7.66], [4.61, 5.04, 6.85], [4.61, 6.46, 9.27], [2.3, 1.58, 9.4], [2.31, 3.26, 11.66], [0.0, 4.9, 11.66], [0.0, 6.53, 13.97], [2.31, 1.63, 13.97], [2.31, 3.26, 16.28], [0.0, 4.9, 16.28], [0.0, 0.0, 18.59], [2.31, 1.63, 18.59], [2.31, 3.26, 20.89], [0.0, 4.9, 20.89], [0.0, 0.0, 23.2], [2.31, 1.63, 23.2], [2.42, 3.28, 25.46], [0.1, 4.93, 25.5], [3.82, 5.63, 28.05], [2.65, 2.2, 28.15], [2.8, 5.41, 41.15], [0.5, 0.58, 41.15], [0.5, 3.78, 40.99], [2.8, 2.19, 41.0], [0.5, 2.19, 38.95], [2.8, 3.79, 38.96], [2.8, 0.55, 39.0], [0.5, 5.43, 39.0], [2.8, 5.44, 36.79], [0.49, 0.54, 36.79], [0.5, 3.82, 36.79], [2.8, 2.17, 36.79], [0.5, 2.19, 34.63], [2.8, 3.78, 34.62], [2.8, 0.57, 34.65], [0.5, 5.42, 34.64], [2.81, 5.42, 32.53], [0.49, 0.57, 32.48], [0.5, 3.79, 32.44], [2.78, 2.17, 32.43], [0.46, 2.12, 30.1], [2.77, 3.94, 30.28], [2.75, 0.47, 30.36], [0.53, 5.51, 30.52]], "largest_force_eV_per_A": 0.039}, "notes_on_the_results": {"warnings": ["The Fermi level has reached r²SCAN's own conduction band, whose carriers hold it back, so the barriers are less sure. The edges are read just behind the relaxed atoms.", "A negative barrier's size isn't reliable, since the edges were corrected after the charge had settled, and the k-mesh misses the band's extremum. It means that there is little or no barrier, and that the other is about the gap.", "The joined cell has rearranged, moving an atom of Cd in CdTe by 1.2 Å, and another search could end elsewhere."]}, "run_times": ["structure search with the learned potential PET-MAD and D3 (44 atoms): 99 s on 16 vCPUs (AMD EPYC).", "r²SCAN+rVV10 potentials and edges of a bulk crystal in our DFT code (2 atoms): 4 s on 16 vCPUs (AMD EPYC).", "HSE06 band edges of a bulk crystal in our DFT code (2 atoms): 9 s on 16 vCPUs (AMD EPYC).", "r²SCAN+rVV10 relaxation of a slab in our DFT code, 3 runs (20 to 44 atoms): 17 to 128 s each on 16 vCPUs (AMD EPYC).", "r²SCAN+rVV10 single point of a slab in our DFT code, 3 runs (20 to 44 atoms): 30 to 144 s each on 16 vCPUs (AMD EPYC)."]}